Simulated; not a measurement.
{"material": "P2₁ HfZrO₄(001) [ferroelectric hafnia (100)] on R-3c RhF₃(01-12)", "family": "junctions of semiconductors and insulators", "design": {"substrate": "RhF3", "film": "HfZrO4 P2_1", "fit": 1}, "method": "One abrupt interface between two stoichiometric slabs in vacuum, at 0 K, with the film strained to the substrate. Indices are on the axes of each space group's standard setting. Each crystal was relaxed beforehand in r²SCAN+rVV10 in VASP. The learned potential PET-MAD ranked its faces and endings, and with D3 chose the arrangement, and but for magnetic metals and some other magnets set the film's thinning and inner displacements and each slab's far face, which DFT holds as they are. r²SCAN+rVV10 in our DFT code (PAW, 480 eV, dipole correction) relaxed up to 6 Å on each side of the interface, and the same atoms of each slab alone, for up to three pairs of endings. The values are those of the pair with the highest work of separation less the cost of its two cuts, which is the potential's less what the bare slabs gain in DFT. Band edges are those of the unstrained bulk crystals in HSE06, plus any spin–orbit shift from r²SCAN in VASP, lined up by the atoms' potentials in each slab's middle, and followed to the interface along any field there.", "check_against_measurements": {"summary": "The valence offsets were compared with published measurements on 103 pairs, whatever face was measured, and the conduction offsets on 40, many of them derived from measured gaps. They were 0.91 and 0.93 eV off (root mean square). Half of the valence offsets were within 0.38 eV, but 19 missed by over 1 eV, and the worst by 3.9 eV. Sorted afterwards, those with a face that is said to be made neutral by a partly filled plane, or with a warning of a field, did no better than predicting no change, and those with a gap of over 6 eV were about 1.2 eV off. The work and the dipole are unchecked. About a fifth of the library was added after this comparison: most of its magnets, ordered alloys and semimetals, every crystal of over 24 atoms, and those with Pr, Nd or a noble gas.", "properties": {"valence offset": {"bar": "missed, with a mean error in a change of 0.92 eV, against a bar of 0.35 and 1.76 for predicting no change", "least_change_taken_as_resolved": "0.95 eV"}, "conduction offset": {"bar": "missed, with a mean error in a change of 0.70 eV, against a bar of 0.35 and 1.42 for predicting no change", "least_change_taken_as_resolved": "0.95 eV"}}}, "known_limit": "Our DFT code often warns that a k-mesh, which is shifted off Γ, lacks the crystal's symmetry. For 107 bulk crystals with that warning, the HSE06 gaps were within 0.1 eV of VASP's. Its effect on the slabs is untested.", "warnings": ["Under this face, HfZrO₄'s ordered cell has planes with unlike shares of Hf and Zr, where a random alloy's are alike. So its bare levels and the values belong to this ordering and ending, and needn't be the alloy's.", "HfZrO₄ is a small ordered cell, which stands for a crystal whose mixed atoms are usually disordered. Its gap and band edges may differ from a random one's by a few tenths of an eV.", "Nothing tests how far the two crystals would react in time, or whether this interface could be grown. Other faces, endings or oxygen contents can give very different values."], "caution": "Some of these results are doubtful; see the notes after them.", "substrate": {"formula": "RhF3", "space_group": "R-3c", "lattice_lengths_A": [4.837, 4.837, 13.542], "face": "(01-12)", "cells_in_the_ending": 1, "outer_planes_before_relaxing": "F, F₂ at 1.2 Å, Rh₂ at 1.8 Å, F₂ at 2.4 Å (the cut goes through a plane of F₂, and leaves it partly filled, with F)", "on_the_relaxed_bare_face": "each element's outermost atom lies at a depth of 0.0 Å for F and 1.7 Å for Rh", "hse06_gap_eV": 3.2, "r2scan_rvv10_gap_without_spin_orbit_coupling_eV": 1.43, "spin_orbit_coupling_included": true, "bare_ionisation_energy_eV": 9.55, "bare_electron_affinity_eV": 6.35}, "film": {"formula": "HfZrO4", "space_group": "P2_1", "lattice_lengths_A": [5.039, 5.06, 5.247], "face": "(001)", "cells_in_the_ending": 1, "outer_planes_before_relaxing": "O, O at 0.5 Å, Hf at 1.0 Å, Hf at 1.4 Å (the cut goes through a plane of O₂, and leaves it partly filled, with O)", "on_the_relaxed_bare_face": "each element's outermost atom lies at a depth of 0.0 Å for O, 0.9 Å for Hf and 3.5 Å for Zr", "note": "The lattice lengths are the unstrained crystal's, and the bare levels the strained film's.", "hse06_gap_eV": 5.72, "r2scan_rvv10_gap_without_spin_orbit_coupling_eV": 4.6, "spin_orbit_coupling_included": true, "bare_ionisation_energy_eV": 8.74, "bare_electron_affinity_eV": 3.02}, "fit": "1 cell of HfZrO₄(001) on 1 of RhF₃(01-12), with [100] along [2-1-10], in 25.7 Å² and 104 atoms; the film is strained by +4.9% and −4.0% in the plane and +0.6% along its normal", "values": {"valence_offset_eV": 0.08, "conduction_offset_eV": 2.59, "work_of_separation_J_per_m2": 2.39, "shortest_distance_across_A": 2.0, "interface_dipole_eV": -0.74, "alignment": "between types I and II, as the two valence edges are nearly level"}, "standard_errors": {"work_of_separation_J_per_m2": 0.02, "valence_offset_eV": 0.02, "conduction_offset_eV": 0.02, "interface_dipole_eV": 0.05}, "definitions": {"valence_offset_eV": "The film's valence edge less the substrate's.", "conduction_offset_eV": "The film's conduction edge less the substrate's.", "work_of_separation_J_per_m2": "The energy to part the interface into two relaxed slabs, with the film still strained.", "shortest_distance_across_A": "The shortest distance between an atom of the substrate and one of the film.", "interface_dipole_eV": "How far joining raises the film's levels against the substrate's, from where a common vacuum level puts them.", "standard_errors": "Rough allowances for tied endings, a field in a slab, charge in r²SCAN's bands or a semimetal's gap on the k-mesh. They aren't statistical, and leave out the method's own error."}, "search": ["the learned potential PET-MAD, with D3's dispersion, relaxed 64 placings of 2 pairs of endings, and has a work of separation of 2.32 J/m² for this one", "RhF₃ ends, before relaxing and in one cell of its face, in F, F₂ at 1.2 Å, Rh₂ at 1.8 Å, F₂ at 2.4 Å (the cut goes through a plane of F₂, and leaves it partly filled, with F)", "HfZrO₄ ends, before relaxing and in one cell of its face, in O, O at 0.5 Å, Hf at 1.0 Å, Hf at 1.4 Å (the cut goes through a plane of O₂, and leaves it partly filled, with O)", "HfZrO₄'s indices are on its ordered cell's axes, and its (001) is the (100) face of its parent ferroelectric hafnia", "HfZrO₄ is chiral, and the search may have laid it in either hand"], "other_endings": ["in the same DFT with HfZrO₄ ending in O, O at 0.5 Å, Zr at 1.1 Å, Zr at 1.4 Å (the cut goes through a plane of O₂, and leaves it partly filled, with O), which ranks 0.05 J/m² behind: valence offset +0.12 eV, conduction offset +2.64 eV, dipole −0.83 eV and work of separation 2.35 J/m², with a bare ionisation energy of 8.59 eV for HfZrO₄ and O–Rh nearest across (its joined cell's furthest atom, of O, moved 0.44 Å; less sure, for states deep in a bare slab's gap)", "another pair of endings ties with the first, in this ranking or in the potential's alone, so its values could have come first"], "bonding": "shortest distance across 2.00 Å (O–Rh, the film's atom first); contacts within 1.17 times their covalent radii and 0.7 Å of both atoms' shortest: O–Rh 3.9 per nm² at 2.00 Å, Hf–F 11.7 per nm² at 2.26–2.36 Å", "structure": {"cell_A": [[4.837, 0.0, 0.0], [0.0, 5.308, 0.0], [0.0, 0.0, 60.48]], "symbols": "F F F Rh Rh F F F F F F Rh Rh F F F F F F Rh Rh F F F F F F Rh Rh F F F F F F Rh Rh F F F F F F Rh Rh F F F F F F Rh Rh F F F O O Zr Zr O O O O Hf Hf O O O O Zr Zr O O O O Hf Hf O O O O Zr Zr O O O O Hf Hf O O O O Zr Zr O O O O Hf Hf O O", "substrate_atoms": 56, "positions_from_the_learned_potential_A": [[3.96, 2.93, 7.35], [1.49, 3.68, 8.39], [0.72, 1.02, 8.38], [4.74, 2.7, 9.04], [2.31, 0.04, 9.04], [3.14, 1.74, 9.66], [3.96, 4.41, 9.65], [1.56, 5.14, 10.85], [0.8, 2.49, 10.85], [4.04, 0.55, 12.01], [3.22, 3.2, 12.02], [2.42, 4.91, 12.62], [0.0, 2.25, 12.63], [0.79, 3.96, 13.24], [1.63, 1.3, 13.24], [4.0, 2.03, 14.41], [3.25, 4.68, 14.41], [1.63, 2.75, 15.57], [0.79, 0.09, 15.57], [0.0, 1.8, 16.19], [2.42, 4.45, 16.19], [3.21, 0.85, 16.8], [4.05, 3.51, 16.8], [1.58, 4.23, 17.97], [0.84, 1.58, 17.97], [4.05, 4.95, 19.14], [3.21, 2.3, 19.14], [2.42, 4.0, 19.75], [0.0, 1.35, 19.75], [0.79, 3.06, 20.37], [1.63, 0.4, 20.37], [4.0, 1.13, 21.53], [3.25, 3.78, 21.53], [1.63, 1.85, 22.7], [0.79, 4.5, 22.7], [0.0, 0.9, 23.31], [2.42, 3.55, 23.31], [3.21, 5.26, 23.93], [4.05, 2.61, 23.93], [1.58, 3.33, 25.1], [0.84, 0.68, 25.1], [4.05, 4.05, 26.26], [3.21, 1.4, 26.26], [2.43, 3.1, 26.87], [0.0, 0.45, 26.88], [0.81, 2.15, 27.49], [1.63, 4.81, 27.49], [4.04, 0.19, 28.69], [3.26, 2.87, 28.64], [1.7, 1.03, 29.79], [0.86, 3.68, 29.86], [0.12, 0.1, 30.42], [2.45, 2.72, 30.48], [3.36, 4.36, 31.16], [4.2, 1.86, 30.93], [1.13, 0.1, 32.18], [1.54, 0.12, 53.13], [3.92, 2.97, 52.95], [2.66, 1.51, 52.23], [0.32, 4.23, 52.0], [4.14, 0.58, 51.32], [1.56, 2.79, 51.11], [1.61, 0.17, 50.51], [4.12, 3.3, 50.18], [0.39, 1.58, 49.62], [2.68, 4.29, 49.22], [3.65, 0.78, 48.68], [1.35, 2.89, 48.3], [1.35, 0.25, 47.93], [3.61, 3.52, 47.46], [2.66, 1.59, 46.94], [0.43, 4.24, 46.57], [4.32, 0.87, 46.05], [1.75, 2.91, 45.52], [1.75, 0.25, 45.33], [4.29, 3.51, 44.81], [0.44, 1.61, 44.3], [2.65, 4.26, 43.93], [3.63, 0.85, 43.42], [1.33, 2.91, 42.91], [1.34, 0.25, 42.71], [3.6, 3.52, 42.18], [2.66, 1.59, 41.66], [0.43, 4.24, 41.29], [4.32, 0.87, 40.78], [1.75, 2.91, 40.24], [1.75, 0.25, 40.05], [4.29, 3.51, 39.53], [0.43, 1.61, 39.03], [2.65, 4.26, 38.65], [3.63, 0.85, 38.15], [1.34, 2.9, 37.64], [1.35, 0.24, 37.42], [3.61, 3.55, 36.87], [2.66, 1.6, 36.37], [0.43, 4.26, 36.02], [4.34, 0.91, 35.56], [1.72, 2.93, 35.0], [1.7, 0.24, 34.73], [4.31, 3.44, 34.13], [0.41, 1.63, 33.69], [2.67, 4.3, 33.41], [3.69, 0.66, 33.07], [1.75, 2.74, 32.35]], "relaxed_positions_A": [[3.96, 2.93, 7.35], [1.49, 3.68, 8.39], [0.72, 1.02, 8.38], [4.74, 2.7, 9.04], [2.31, 0.04, 9.04], [3.14, 1.74, 9.66], [3.96, 4.41, 9.65], [1.56, 5.14, 10.85], [0.8, 2.49, 10.85], [4.04, 0.55, 12.01], [3.22, 3.2, 12.02], [2.42, 4.91, 12.62], [0.0, 2.25, 12.63], [0.79, 3.96, 13.24], [1.63, 1.3, 13.24], [4.0, 2.03, 14.41], [3.25, 4.68, 14.41], [1.63, 2.75, 15.57], [0.79, 0.09, 15.57], [0.0, 1.8, 16.19], [2.42, 4.45, 16.19], [3.21, 0.85, 16.8], [4.05, 3.51, 16.8], [1.58, 4.23, 17.97], [0.84, 1.58, 17.97], [4.05, 4.95, 19.14], [3.21, 2.3, 19.14], [2.42, 4.0, 19.75], [0.0, 1.35, 19.75], [0.79, 3.06, 20.37], [1.63, 0.4, 20.37], [4.0, 1.13, 21.53], [3.25, 3.78, 21.53], [1.63, 1.85, 22.7], [0.79, 4.5, 22.7], [0.0, 0.9, 23.31], [2.42, 3.55, 23.31], [3.21, 5.26, 23.93], [4.05, 2.61, 23.93], [1.58, 3.33, 25.1], [0.84, 0.68, 25.1], [4.05, 4.05, 26.26], [3.21, 1.4, 26.26], [2.42, 3.1, 26.87], [0.0, 0.45, 26.88], [0.8, 2.16, 27.48], [1.63, 4.81, 27.48], [4.03, 0.19, 28.68], [3.27, 2.86, 28.63], [1.69, 1.03, 29.76], [0.86, 3.68, 29.83], [0.11, 0.1, 30.42], [2.44, 2.71, 30.47], [3.35, 4.36, 31.14], [4.2, 1.87, 30.91], [1.14, 0.11, 32.15], [1.54, 0.13, 53.11], [3.92, 2.98, 52.93], [2.66, 1.51, 52.21], [0.32, 4.24, 51.97], [4.14, 0.59, 51.3], [1.56, 2.8, 51.09], [1.61, 0.18, 50.48], [4.12, 3.31, 50.16], [0.39, 1.59, 49.6], [2.67, 4.3, 49.2], [3.65, 0.79, 48.66], [1.35, 2.9, 48.28], [1.35, 0.26, 47.9], [3.6, 3.53, 47.43], [2.66, 1.6, 46.92], [0.43, 4.25, 46.55], [4.32, 0.88, 46.03], [1.75, 2.91, 45.5], [1.75, 0.26, 45.3], [4.29, 3.52, 44.79], [0.43, 1.62, 44.28], [2.64, 4.27, 43.91], [3.63, 0.86, 43.4], [1.33, 2.91, 42.88], [1.33, 0.26, 42.69], [3.6, 3.53, 42.16], [2.65, 1.6, 41.64], [0.43, 4.25, 41.27], [4.31, 0.88, 40.75], [1.75, 2.91, 40.22], [1.75, 0.26, 40.03], [4.29, 3.52, 39.51], [0.43, 1.62, 39.0], [2.64, 4.27, 38.63], [3.63, 0.86, 38.12], [1.33, 2.92, 37.62], [1.34, 0.25, 37.4], [3.6, 3.57, 36.84], [2.66, 1.61, 36.35], [0.43, 4.27, 36.0], [4.35, 0.93, 35.54], [1.73, 2.94, 34.98], [1.71, 0.25, 34.72], [4.31, 3.44, 34.1], [0.42, 1.64, 33.67], [2.67, 4.31, 33.4], [3.7, 0.65, 33.04], [1.74, 2.75, 32.34]], "largest_force_eV_per_A": 0.065}, "notes_on_the_results": {"warnings": ["Alone, the slab of RhF₃ has states deep in its gap, as a face that isn't fully reconstructed does. Its bare levels, the dipole and the work may therefore be far from a real surface's, and so may the line-up where the crystals hardly bond.", "HfZrO₄'s bare levels, and so the dipole, are those of its partly filled plane, and may be far from a real surface's. So may the line-up, where the crystals hardly bond."]}, "run_times": ["structure search with the learned potential PET-MAD and D3 (104 atoms): 257 s on 16 vCPUs (Intel Xeon).", "r²SCAN+rVV10 potentials and edges of a bulk crystal in our DFT code, 2 runs (8 to 12 atoms): 4 to 9 s each on 16 vCPUs (AMD EPYC).", "HSE06 band edges of a bulk crystal in our DFT code, 2 runs (8 to 12 atoms): 6 to 15 s each on 16 vCPUs (AMD EPYC, Intel Xeon).", "r²SCAN+rVV10 relaxation of a slab in our DFT code, 5 runs (48 to 104 atoms): 65 to 505 s each on 16 vCPUs (Intel Xeon).", "r²SCAN+rVV10 single point of a slab in our DFT code, 5 runs (48 to 104 atoms): 32 to 194 s each on 16 vCPUs (AMD EPYC, Intel Xeon)."]}